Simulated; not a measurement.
{"formula": "Sr10RhRu4O20", "space_group": "I4/m", "property": "orbital make-up of the electronic states", "method": {"name": "r²SCAN, with Löwdin's projections of the states", "program": "our DFT code", "known_error": "In our tests on 61 crystals, our DFT code and VASP agreed within 0.05 eV on a centre and 1 point on a share nine times in ten, but another choice of orbitals often changes a share by 10 to 60% of itself, and typically moves a centre by 0.1 eV, or by 0.3 for an early metal's d and 0.7 for a metal's p."}, "notes": ["Our DFT code projects the states on free atoms' orbitals, made orthogonal by Löwdin's method, and our own script averages over energy, so counts and shares are approximate.", "A shell's centre is the mean energy of the middle 80% of its filled states, over all its element's atoms, and its marks are the means around their 10% and 90% points. Its count includes its share of the bonds, so a formally empty shell has one too.", "What a shell has below the lowest energy that is counted, as in the 2s bands of N, O and F, is left out, so its count can be short.", "Energies are from the Fermi level, and states are counted down to −12 eV. A shell may have gaps between its marks, so its centre is a mean and needn't be a level. Weight in a distant band can pull a mark far out, and the centre too.", "Densities of states are of both spins, and are converged to about 5%, except beside narrow peaks and in dips. Those at the Fermi level are averaged over about 0.1 eV, so beside a steep edge they take in its tail.", "The rest of the states lies in shells that aren't named, such as most elements' outer s, or in no orbital, as between the atoms. Most metals' empty p shells aren't projected on, so their neighbours' counts and shares take in part of that weight.", "The empty d shell of Sr is projected on for the shares, and not for the counts.", "The d shell of Sr is wide enough to take in part of the neighbours' states, so its weight at the Fermi level can be too high.", "The remaining notes are on the crystal's structure and ground state.", "Without a U, r²SCAN can turn an insulating oxide or halide with moments into a metal.", "r²SCAN can give a metal moments that are too large, or that the real one lacks, and can choose the wrong order."], "caution": "The crystal's structure or ground state is in some doubt; see the notes after the results.", "values": {"filled_shells": {"Rh 4d": {"electrons_per_atom": 7.1, "centre_eV": -3.32, "lower_mark_eV": -6.7, "upper_mark_eV": -0.6}, "Ru 4d": {"electrons_per_atom": 5.8, "centre_eV": -4.28, "lower_mark_eV": -7.4, "upper_mark_eV": -0.5}, "O 2p": {"electrons_per_atom": 5.1, "centre_eV": -3.76, "lower_mark_eV": -6.5, "upper_mark_eV": -1.7}}, "states_at_the_fermi_level_per_eV_per_atom": 0.067, "mean_states_per_eV_per_atom_in_ranges_from_the_fermi_level": {"−1.5 to 0 eV": 0.37, "−0.3 to 0 eV": 0.27, "0 to 0.3 eV": 0.15, "0 to 1.5 eV": 0.22}, "shares_at_the_fermi_level_percent": {"Ru 4d": 52, "O 2p": 31, "Rh 4d": 11, "Sr 4d": 3, "the rest": 3}, "states_at_the_fermi_level_per_eV_per_atom_of_its_element": {"Sr 4d": 0.007, "Rh 4d": 0.26, "Ru 4d": 0.31, "O 2p": 0.036}}, "structure": {"cell": {"a": 8.725, "c": 12.632}, "sites": [["Sr", "4e", 0, 0, 0.3541], ["Sr", "16i", 0.099, 0.2962, 0.1452], ["Rh", "2a", 0, 0, 0], ["Ru", "8h", 0.1995, 0.5991, 0], ["O", "4c", 0, 0.5, 0], ["O", "4e", 0, 0, 0.164], ["O", "8h", 0.0981, 0.7953, 0], ["O", "8h", 0.2992, 0.4001, 0], ["O", "16i", 0.0998, 0.2978, 0.339]], "relaxed_in": "r²SCAN", "starting_structure": "a guess, made by putting other elements into another crystal's structure, and relaxing or resizing it with learned potentials"}, "ground_state": {"method": "r²SCAN", "program": "our DFT code", "energy_above_hull_meV_per_atom": 0, "magnetic_order": "ferromagnetic", "kind_of_order_is_decided_in_this_method": false}, "notes_on_the_results": {"notes": ["Within 1.5 eV of the Fermi level the density of states, per eV and atom and averaged over about 0.1 eV, is highest (0.62) at −0.75 eV. It stays above half of that from −0.97 to −0.53 eV. Within 1.5 eV of the Fermi level it is lowest (0.063) at +0.05 eV.", "The remaining notes are on the crystal's structure and ground state.", "The magnetic order is undecided, since the lowest states are too close to rank with confidence.", "The ground state leaves out spin–orbit coupling, which is strong on Ru, and can change or remove the moments, and with them the order and any gap."]}, "run_times": {"this_property": ["Our DFT code, r²SCAN single point with density of states, 2 runs (35 atoms, 6×6×6 k-mesh, 11×11×11 k-mesh for the density of states, spin-polarised): 22 to 23 min each on 16 vCPUs.", "Of these, the runs added for the analysis of the shells (methods run: r²SCAN) used 5.9 vCPU-hours.", "Of these, the runs added for the analysis of the Fermi level (methods run: r²SCAN) used 6.1 vCPU-hours.", "A calculation may also rest on runs that weren't added for it."]}}